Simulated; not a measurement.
{"formula": "HfVAl", "space_group": "Amm2", "property": "plasma frequency and Fermi velocity", "method": {"name": "r²SCAN", "program": "The DFT code and BoltzTraP2 26.3.1", "known_error": "In our tests on 28 metals, its plasma frequencies missed the measured ones by 13% in the median and were mostly too high, most of all in the magnets Fe and FeSn, at 1.7 and 2.6 times the measured."}, "notes": ["BoltzTraP2 interpolated the bands from 1560 irreducible k-points. The sums over the Fermi surface are at 300 K, without spin–orbit coupling. The plasma frequency is Drude's, unscreened. All electrons are taken to have one mean free path λ, which isn't calculated. Correlations that make electrons heavier are left out.", "These are the figures of the magnetic order that is given, and can change much with that order.", "The remaining notes are on the crystal's structure and ground state.", "r²SCAN can give a metal moments that are too large, or that the real one lacks, and can choose the wrong order.", "r²SCAN's large moments on V made several metals' volumes over 5% too large in our tests."], "structure": {"cell": {"a": 8.597, "b": 5.282, "c": 9.067}, "sites": [["Hf", "4c", 0.1817, 0, 0], ["Hf", "4c", 0.3089, 0, 0.336], ["V", "2a", 0, 0, 0.4943], ["V", "2b", 0.5, 0, 0.8379], ["V", "4d", 0, 0.2276, 0.2545], ["Al", "4c", 0.2445, 0, 0.6712], ["Al", "4e", 0.5, 0.2442, 0.0829]], "relaxed_in": "r²SCAN", "starting_structure": "a guess, made by putting other elements into another crystal's structure, and relaxing or resizing it with learned potentials"}, "values": {"plasma_frequency_eV": 1.23, "rms_fermi_velocity_1e5_m_per_s": 1.19, "resistivity_times_mean_free_path_1e-16_ohm_m2": 41.7, "lowest_plasma_frequency_eV": 1.05, "highest_plasma_frequency_eV": 1.53, "resistivity_times_mean_free_path_along_best_axis_1e-16_ohm_m2": 28.1, "resistivity_times_mean_free_path_along_worst_axis_1e-16_ohm_m2": 55.4}, "ground_state": {"method": "r²SCAN", "program": "dft", "energy_above_hull_meV_per_atom": 35, "magnetic_order": "antiferromagnetic"}, "notes_on_the_results": {"notes": ["The plasma frequency is 1.53 eV along b, 1.06 along a and 1.05 along c, with a root mean square of 1.23. On their own k-mesh, these sums have 0.71 states per eV and atom at the Fermi level.", "The resistivity times λ is 28.1 × 10⁻¹⁶ Ω m² along b, 54.6 along c and 55.4 along a, with a harmonic mean of 41.7."]}, "run_times": {"this_property": ["r²SCAN single point with band energies, 13 runs (24 atoms, 224 k-points, spin-polarised): from 2.0 min (bands at 48 k-points) to 10 min (bands at 320 k-points) on 16 vCPUs (Intel Xeon), summing to 93 min.", "BoltzTraP2, band interpolation and Boltzmann transport, 5 runs (24 atoms): from 4 s (24 bands, 105 irreducible k-points) to 22 s (24 bands, 1,560 irreducible k-points) on 4 vCPUs (AMD EPYC), summing to 45 s.", "Together these used 25 vCPU-hours."]}}